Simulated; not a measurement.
{"series": "Single impacts of Ar on bare TiN(100), along the normal, aimed at a point 0.1 Å from the middle of the widest gap between the top atoms", "what_changes": "the impact's energy", "about": "These values are gathered from the members' own records, and the series may have further members that aren't given here. A pair of members is compared in the methods that have both. The methods disagree on it if two put it in opposite orders, each by more than any stated margin, and it's otherwise too close to tell if one is within that margin. Signs are counted likewise. A percentage is null where the mean size is within the margin. Agreement between methods doesn't show that they're right.", "quantities": [{"quantity": "the share of its energy that the projectile takes away, in %", "methods_and_checks": ["Each value is from one trajectory of a neutral atom into a slab at rest, by Born–Oppenheimer dynamics in VASP in the functional that is named. It hasn't been checked against measurements. The periodic cells are small, which can change what leaves and the damage. Such cells were tested against much larger ones with Ar, on a learned potential. Where either cell lost an atom off its top, both lost as many in about 70%. The counts of broken bonds differed by 28% of their mean. Bonds are judged by distance."], "members": [{"member": "15 eV", "note": "In r²SCAN: The Ar is reflected, and keeps 4.09 eV (27.2% of its energy). Nothing else leaves within 209 fs. No bond is left broken or new.", "r²SCAN": 27.2}, {"member": "25 eV", "note": "In r²SCAN: The Ar is reflected, and keeps 3.97 eV (15.9% of its energy). Nothing else leaves within 274 fs. No bond is left broken or new.", "r²SCAN": 15.9, "PBEsol": 17.0, "RPBE": 17.7}, {"member": "35 eV", "note": "In r²SCAN: The Ar is reflected, and keeps 6.84 eV (19.5% of its energy). Nothing else leaves within 266 fs. No bond is left broken or new.", "r²SCAN": 19.5, "PBEsol": 20.8, "RPBE": 19.8}, {"member": "50 eV", "note": "In r²SCAN: The Ar is reflected, and keeps 8.00 eV (16.0% of its energy). Nothing else leaves within 475 fs. No bond is left broken or new.", "r²SCAN": 16.0}, {"member": "75 eV", "note": "In r²SCAN: The Ar is reflected, and keeps 1.90 eV (2.5% of its energy). Nothing else leaves within 702 fs. No bond is left broken or new. Its own record lists a doubt.", "r²SCAN": 2.5}], "agreement": {"margin": 1.0, "all methods": {"on_each_member's_sign": {"agree": 2, "disagree": 0}, "on_each_pair's_order": {"agree": 1, "disagree": 0}}, "PBEsol against r²SCAN": {"on_each_member's_sign": {"agree": 2, "disagree": 0}, "on_each_pair's_order": {"agree": 1, "disagree": 0}, "mean_difference": 1.2, "mean_absolute_difference_as_percent_of_the_mean_size": 6.8, "mean_absolute_difference_in_changes_between_members_as_percent_of_their_mean_size": 5.6}, "RPBE against r²SCAN": {"on_each_member's_sign": {"agree": 2, "disagree": 0}, "on_each_pair's_order": {"agree": 1, "disagree": 0}, "mean_difference": 1.05, "mean_absolute_difference_as_percent_of_the_mean_size": 5.9, "mean_absolute_difference_in_changes_between_members_as_percent_of_their_mean_size": 41.7}}}, {"quantity": "the projectile's greatest depth beneath the host's highest atom, in Å", "methods_and_checks": ["Each value is from one trajectory of a neutral atom into a slab at rest, by Born–Oppenheimer dynamics in VASP in the functional that is named. It hasn't been checked against measurements."], "members": [{"member": "15 eV", "r²SCAN": -0.84}, {"member": "25 eV", "r²SCAN": -0.45, "PBEsol": -0.36, "RPBE": -0.43}, {"member": "35 eV", "r²SCAN": 0.24, "PBEsol": 0.46, "RPBE": 0.23}, {"member": "50 eV", "r²SCAN": 1.17}, {"member": "75 eV", "note": "Its own record lists a doubt.", "r²SCAN": 2.93}], "agreement": {"margin": 0.1, "all methods": {"on_each_member's_sign": {"agree": 2, "disagree": 0}, "on_each_pair's_order": {"agree": 1, "disagree": 0}}, "PBEsol against r²SCAN": {"on_each_member's_sign": {"agree": 2, "disagree": 0}, "on_each_pair's_order": {"agree": 1, "disagree": 0}, "mean_difference": 0.155, "mean_absolute_difference_as_percent_of_the_mean_size": 44.9, "mean_absolute_difference_in_changes_between_members_as_percent_of_their_mean_size": 18.8}, "RPBE against r²SCAN": {"on_each_member's_sign": {"agree": 2, "disagree": 0}, "on_each_pair's_order": {"agree": 1, "disagree": 0}, "mean_difference": 0.005, "mean_absolute_difference_as_percent_of_the_mean_size": 4.3, "mean_absolute_difference_in_changes_between_members_as_percent_of_their_mean_size": 4.3}}}, {"quantity": "the greatest kinetic energy of any of the slab's atoms, in eV", "methods_and_checks": ["Each value is from one trajectory of a neutral atom into a slab at rest, by Born–Oppenheimer dynamics in VASP in the functional that is named. It hasn't been checked against measurements."], "members": [{"member": "15 eV", "r²SCAN": 1.87}, {"member": "25 eV", "r²SCAN": 4.01, "PBEsol": 4.15, "RPBE": 3.86}, {"member": "35 eV", "r²SCAN": 5.98, "PBEsol": 6.05, "RPBE": 5.86}, {"member": "50 eV", "r²SCAN": 7.82}, {"member": "75 eV", "note": "Its own record lists a doubt.", "r²SCAN": 8.58}], "agreement": {"margin": 0.2, "all methods": {"on_each_member's_sign": {"agree": 2, "disagree": 0}, "on_each_pair's_order": {"agree": 1, "disagree": 0}}, "PBEsol against r²SCAN": {"on_each_member's_sign": {"agree": 2, "disagree": 0}, "on_each_pair's_order": {"agree": 1, "disagree": 0}, "mean_difference": 0.105, "mean_absolute_difference_as_percent_of_the_mean_size": 2.1, "mean_absolute_difference_in_changes_between_members_as_percent_of_their_mean_size": 3.6}, "RPBE against r²SCAN": {"on_each_member's_sign": {"agree": 2, "disagree": 0}, "on_each_pair's_order": {"agree": 1, "disagree": 0}, "mean_difference": -0.135, "mean_absolute_difference_as_percent_of_the_mean_size": 2.7, "mean_absolute_difference_in_changes_between_members_as_percent_of_their_mean_size": 1.5}}}, {"quantity": "the potential energy at the step with the greatest force on the projectile, in eV", "methods_and_checks": ["Single points in VASP on structures from one r²SCAN trajectory for each member, counted from the slab at rest and the projectile far away. All the methods share those structures, and what an impact leaves is partly chance, so their agreement doesn't make a jump between members a trend. No such energy has been checked against a measurement."], "members": [{"member": "15 eV", "r²SCAN": 9.4, "r²SCAN+rVV10": 9.18, "PBEsol": 8.6, "RPBE": 10.14}, {"member": "25 eV", "r²SCAN": 14.59, "r²SCAN+rVV10": 14.36, "PBEsol": 13.46, "RPBE": 15.33}, {"member": "35 eV", "r²SCAN": 16.8, "r²SCAN+rVV10": 16.58, "PBEsol": 15.52, "RPBE": 17.42}, {"member": "50 eV", "r²SCAN": 20.83, "r²SCAN+rVV10": 20.61, "PBEsol": 19.34, "RPBE": 21.39}, {"member": "75 eV", "note": "Its own record lists a doubt.", "r²SCAN": 34.07, "r²SCAN+rVV10": 33.83, "PBEsol": 31.94, "RPBE": 35.24}], "agreement": {"margin": 0.2, "all methods": {"on_each_member's_sign": {"agree": 5, "disagree": 0}, "on_each_pair's_order": {"agree": 10, "disagree": 0}}, "r²SCAN+rVV10 against r²SCAN": {"on_each_member's_sign": {"agree": 5, "disagree": 0}, "on_each_pair's_order": {"agree": 10, "disagree": 0}, "mean_difference": -0.226, "mean_absolute_difference_as_percent_of_the_mean_size": 1.2, "mean_absolute_difference_in_changes_between_members_as_percent_of_their_mean_size": 0.1}, "PBEsol against r²SCAN": {"on_each_member's_sign": {"agree": 5, "disagree": 0}, "on_each_pair's_order": {"agree": 10, "disagree": 0}, "mean_difference": -1.37, "mean_absolute_difference_as_percent_of_the_mean_size": 7.1, "mean_absolute_difference_in_changes_between_members_as_percent_of_their_mean_size": 5.4}, "RPBE against r²SCAN": {"on_each_member's_sign": {"agree": 5, "disagree": 0}, "on_each_pair's_order": {"agree": 10, "disagree": 0}, "mean_difference": 0.766, "mean_absolute_difference_as_percent_of_the_mean_size": 4.0, "mean_absolute_difference_in_changes_between_members_as_percent_of_their_mean_size": 2.4}}}]}